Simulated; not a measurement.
{"formula": "Fr2KInCl6", "space_group": "Fm-3m", "property": "effective masses", "method": {"name": "r²SCAN+rVV10 without spin–orbit coupling or phonons, as the bare bands' conductivity masses, averaged over each edge's carriers at 300 K", "program": "The DFT code and BoltzTraP2 26.3.1"}, "notes": ["The distance to the next band is the least at one k-point, among the states within 0.1 eV of the edge.", "Spin–orbit coupling on its heavy atoms can change the masses markedly.", "Spin–orbit coupling splits a degenerate valence top, and in our tests on nine cubic crystals made the holes' density-of-states mass 1.8 times lighter.", "The remaining notes are on the crystal's structure and ground state.", "Nearly all the compounds of Fr from which the hull is built are copies of like elements' compounds, so a missing competing phase is likelier than usual.", "The gap of a halide in r²SCAN+rVV10 is typically 25 to 35% too narrow, by our tests."], "caution": "Some of these results are doubtful; see the notes after them.", "values": {"electron_mass_mₑ": 0.55, "electron_density_of_states_mass_mₑ": 0.53, "effective_density_of_conduction_states_at_300_K_per_cm3": 9.7e+18, "conduction_bottom_at": "Γ", "distance_to_the_next_conduction_band_eV": 1.84, "hole_mass_mₑ": 3.3, "hole_density_of_states_mass_mₑ": 11, "effective_density_of_valence_states_at_300_K_per_cm3": 9.5e+20, "valence_top_at": "Γ", "distance_to_the_next_valence_band_eV": 0.0}, "structure": {"cell": {"a": 10.907}, "sites": [["Fr", "8c", 0.25, 0.25, 0.25], ["K", "4a", 0, 0, 0], ["In", "4b", 0.5, 0.5, 0.5], ["Cl", "24e", 0.2694, 0, 0]], "relaxed_in": "r²SCAN+rVV10", "starting_structure": "a guess, made by putting other elements into another crystal's structure, with its cell estimated from like compounds, by learned potentials and a fit to DFT's volumes"}, "ground_state": {"method": "r²SCAN+rVV10", "program": "dft", "energy_above_hull_meV_per_atom": 0, "magnetic_order": "none"}, "notes_on_the_results": {"notes": ["Three bands meet at the valence top, to within 5 meV."], "on_the_method": {"known_error": "We have no test on bands as narrow as its holes', whose masses depend strongly on the functional, and whose real carriers often hop as small polarons, while in our tests the electrons' masses of 12 semiconductors were 8% off HSE06's."}}, "run_times": {"this_property": ["r²SCAN+rVV10 single point with band energies, 3 runs (10 atoms, 3×3×3 k-mesh): from 26 s (bands at 16 k-points) to 32 s (bands at 1 k-point) on 4 vCPUs (Intel Xeon), summing to 87 s.", "r²SCAN+rVV10 single point with band energies, 4 runs (10 atoms, 3×3×3 k-mesh): from 17 s (bands at 86 k-points) to 41 s (bands at 320 k-points) on 16 vCPUs (Intel Xeon), summing to 2.0 min.", "BoltzTraP2, band interpolation and Boltzmann transport (10 atoms, 7 bands, 161 irreducible k-points): 8 s on 4 vCPUs (AMD EPYC).", "Together these used 38 vCPU-minutes."]}}